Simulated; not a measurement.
{"what": "One Ar atom of 25 eV hits bare amorphous Al₂O₃, along the normal, as an ion from a plasma would", "aimed_at": "a point 0.1 Å from the highest Al atom", "series": "Other records change one of the energy, the projectile, the angle, the aim and the surface.", "method": "Born–Oppenheimer dynamics on r²SCAN forces from plane-wave PAW DFT in VASP, at a cutoff of 400 eV, with the PAW files Al_GW, O_GW_new, H_GW and Ar_GW, the Γ point, Gaussian smearing of 0.08 eV and no dipole correction. Our script moved the atoms by velocity Verlet, with a varying time step. The slab was relaxed in r²SCAN, to forces of 0.03 eV/Å, and starts at rest, with no thermal or zero-point motion. The Ar arrives as a neutral atom with 25 eV far from the surface, and stands for an ion that has been neutralised on its way in. The atoms at the slab's back are on weak springs, with friction and a mass of at least 16 daltons, so that they take up the shock as a deep solid would. Atoms over 6.0 Å to the side of the first contact have a weaker friction, which takes up what would have spread sideways, unless the projectile has touched them or they're off their sites. Spin-polarised states are tried as atoms come loose. They're also tried every 70 steps while a bond is broken. If a trial's state is lower, and the atom or group that gains the moment is loose, that gets the difference back as motion, having been pulled back by too high a state. Otherwise the difference is lost. Whatever comes clear of the slab is taken out of the cell, and its energy is corrected for the rest of its way by calculating it and the slab apart. The run ends 60 fs after the last atom had 1 eV or was on its way out, or at a limit of time or steps. It goes on for up to 510 fs after the hardest collision while a halogen, or a projectile heavier than He, is driven in and most of the energy is potential, since it may then rebound. If a bond has changed, an atom other than H is over 2 Å from its place, or the slab has gained or lost an atom, it's then relaxed with its back held, which is a sudden quench.", "surface": "The slab was cut from a glass that the learned potential PET-MAD-S 1.6 quenched from the melt, and that r²SCAN+rVV10 relaxed to zero stress. Its lower part is held, and carries three split water molecules. That potential placed the water, and annealed the slab, and r²SCAN+rVV10 then chose among several forms. This is one patch of 1.1 nm² of one glass, whose sites differ from each other and from other patches'. For this impact it was repeated sideways, to 2 times the area. The cell is Al₇₂O₁₁₄H₁₂, over 222 Å², and 10.1 Å thick. Here only 60 atoms count as its back, and the rest are free.", "known_errors": "This is one trajectory, and no yield or mean. The first collision changes smoothly with the aim and the energy, but what leaves and what damage stays can change wholly with a shift of a few tenths of an Å, as a real surface's vibrations would bring. The surface is undamaged, where one under a plasma is soon disordered. The electrons stay in their ground state, so an ion's neutralisation energy and any heating of the electrons are left out. Along the part of its path that lies no more than 1 Å outside the slab, Lindhard and Scharff's formula puts the projectile's loss to them at 0.2 eV (under 1% of its energy), which is only a rough guide for so slow an atom, and ignores the slab's gap, which should lessen it. The usual cells' sizes and frictions were tested with the learned potential NEP89 and a ZBL repulsion, on 780 impacts of Ar at 25 to 75 eV on 13 surfaces, against cells of about 800 to 1,500 atoms, which for the amorphous ones were wider but no deeper. The projectile's fate was the same in 97%, and the energy that it kept differed by a mean 0.4% of the impact's. Where either cell lost an atom off its top, both lost as many in about 70%. The counts of broken bonds differed by 28% of their mean. This sort of impact hasn't been checked against measurements.", "depths": "Depths count down from the host's top, which is the highest atom of its own elements in the slab at rest, outside any loose molecule, and are negative above that. Bonds are judged by distance.", "first_atoms_near_the_line_of_flight_in_r²SCAN": [{"atom": "Al", "depth_Å": 0.49, "off_the_line_by_Å": 0.1, "bonded_to": "3 O", "its_shortest_bond_Å": 1.67, "Bader_charge_e": 2.43}, {"atom": "O", "depth_Å": 0.0, "off_the_line_by_Å": 1.69, "bonded_to": "2 Al", "its_shortest_bond_Å": 1.67, "Bader_charge_e": -1.61}, {"atom": "O", "depth_Å": 0.54, "off_the_line_by_Å": 1.58, "bonded_to": "2 Al", "its_shortest_bond_Å": 1.68, "Bader_charge_e": -1.62}, {"atom": "O", "depth_Å": 1.27, "off_the_line_by_Å": 1.58, "bonded_to": "3 Al", "its_shortest_bond_Å": 1.75, "Bader_charge_e": -1.67}], "outcome_in_r²SCAN": "The Ar is reflected, and keeps 1.33 eV (5.3% of its energy). Nothing else leaves within 195 fs. Once relaxed, atoms of the slab that have moved by over 1 Å: none. The furthest move is 0.92 Å. Bonds between its remaining atoms that are broken: 1 Al–O. New ones: 3 Al–O (1.84 to 1.96 Å).", "the_trajectory_in_r²SCAN": {"fs": 195, "steps": 99, "the_projectile's_greatest_depth_Å": -0.66, "its_closest_approaches_Å": {"Al": 1.48, "O": 2.06}, "what_came_clear": [{"what": "Ar", "through": "the top", "clear_after_fs": 137, "kinetic_energy_far_away_eV": 1.33, "degrees_from_the_normal": 54, "turned_by_degrees": 126, "cost_of_the_rest_of_its_way_when_taken_out_eV": 0.02}], "greatest_kinetic_energy_of_one_of_the_slab's_atoms_eV": {"Al": {"in_the_trajectory": 15.64, "from_a_head-on_collision_of_two_free_atoms": 24.06}, "O": {"in_the_trajectory": 5.04, "from_a_head-on_collision_of_two_free_atoms": 20.42}}, "where_the_energy_is_at_the_end_eV": {"the_motion_of_all_that_left": 1.33, "the_motion_of_all_that_stayed": 9.9, "potential_energy": 9.19, "taken_up_by_friction": 4.99, "lost_by_the_total's_error": -0.41}, "some_steps": {"columns": ["fs", "the projectile's depth, Å", "its kinetic energy, eV", "its nearest atom, Å", "the slab's kinetic energy, eV", "the potential energy, eV"], "rows": [[1.2, -3.37, 25.03, "O 3.77", 0.0, -0.03], [7.1, -2.72, 25.03, "O 3.20", 0.0, -0.03], [13.0, -2.07, 24.78, "Al 2.56", 0.0, 0.23], [19.0, -1.42, 22.44, "Al 1.92", 0.08, 2.48], [25.9, -0.83, 6.23, "Al 1.48", 5.72, 13.21], [27.4, -0.76, 3.3, "Al 1.52", 9.61, 12.17], [56.0, -0.84, 1.28, "O 2.89", 12.61, 11.22], [81.4, -1.21, 1.37, "O 3.29", 10.92, 12.54], [106.4, -1.6, 1.37, "O 3.41", 9.5, 13.12], [131.2, -1.98, 1.36, "O 3.82", 8.86, 12.95], [174.1, null, null, null, 8.95, 11.16]]}}, "the_hardest_collision": {"about": "The step with the greatest force on the projectile, before anything had left. Its potential energy counts from the slab at rest and the projectile far away, and is a single point in each method on r²SCAN's structures.", "fs": 25.9, "depth_Å": -0.83, "nearest_atom": "Al", "distance_Å": 1.48, "r²SCAN_force_eV_per_Å": 49.9, "the_projectile's_kinetic_energy_eV": 6.23, "potential_energy_eV": {"r²SCAN": 13.21, "r²SCAN+rVV10": 13.08, "PBEsol": 12.79, "RPBE": 13.91}, "the_methods'_spread": "1.12 eV, which is 4% of the impact's energy"}, "afterwards": {"about": "The slab was relaxed in r²SCAN to forces of 0.04 eV/Å, which can leave a few tenths of an eV of strain. The lasting energy is that of this slab, and of each atom or group that was taken out, relaxed and at rest, over the untouched slab's and the free projectile's. The other methods' are single points on r²SCAN's structures.", "lasting_energy_eV (negative is downhill)": {"r²SCAN": 0.46, "r²SCAN+rVV10": 0.43, "PBEsol": 0.36, "RPBE": 0.53}, "methods_on_its_sign": "they agree"}, "starting_structure": {"about": "36 atoms at and beneath the first contact, relaxed in r²SCAN. All places are in Cartesian Å, with x and y from the aim, and z from the host's top. The line of flight crosses x = y = 0 at z = -0.49.", "cell": [[10.29, 10.699, 0.0], [-10.437, 10.699, 0.0], [0.0, 0.0, 24.1]], "r²SCAN_gap_on_these_k-points_eV": 4.3, "atoms": ["O -1.68 -0.20 0.00", "Al -0.09 -0.03 -0.49", "O 1.11 1.13 -0.54", "O -1.75 -2.78 -0.64", "O -1.85 4.64 -0.84", "Al -2.73 -1.29 -0.93", "O 3.37 2.89 -1.05", "Al -1.71 -4.40 -1.16", "O -4.35 -2.36 -1.18", "O 3.45 -0.31 -1.19", "O -4.00 0.06 -1.22", "O 2.88 -3.15 -1.23", "O 0.62 -1.45 -1.27", "Al 2.64 1.36 -1.30", "O -4.16 2.85 -1.46", "Al 2.31 -1.63 -1.69", "Al 5.04 -0.96 -1.72", "Al -5.32 -0.96 -1.72", "O -0.08 -4.15 -1.85", "Al -2.65 3.62 -1.92", "Al -0.56 -2.41 -2.18", "Al -3.54 1.34 -2.23", "O -1.89 2.05 -2.26", "O 0.70 3.30 -2.51", "Al 0.45 5.06 -2.54", "O -1.90 -1.20 -2.57", "O 2.48 1.52 -3.13", "Al -0.36 2.04 -3.15", "Al 2.45 3.35 -3.40", "O 2.38 -1.38 -3.46", "O 0.04 0.35 -3.51", "Al 1.76 0.18 -4.00", "O -0.28 -2.41 -4.08", "Al -1.49 -1.00 -4.30", "O -0.47 2.59 -4.83", "O -1.42 0.08 -5.71"]}, "run_times": ["r²SCAN relaxation in VASP (198 atoms): 1,789 s on 32 vCPUs (AMD EPYC).", "single points of a free atom or molecule in VASP, in several spin states (r²SCAN) (1 atoms): 32 s on 16 vCPUs (AMD EPYC).", "a leg of a r²SCAN trajectory in VASP, 3 runs (199 atoms): 4,751 to 7,583 s each on 32 vCPUs (AMD EPYC, Intel Xeon).", "single points in VASP (r²SCAN, r²SCAN+rVV10, PBEsol, RPBE), 3 runs (198 to 199 atoms): 395 to 730 s each on 32 vCPUs (AMD EPYC).", "single points of a free atom or molecule in VASP, in several spin states (r²SCAN, r²SCAN+rVV10, PBEsol, RPBE) (1 atoms): 54 s on 16 vCPUs (AMD EPYC).", "r²SCAN relaxation in VASP, after an impact (198 atoms): 4,941 s on 32 vCPUs (AMD EPYC).", "r²SCAN single point in VASP, with Bader's charges by critic2 (198 atoms): 412 s on 32 vCPUs (AMD EPYC)."]}